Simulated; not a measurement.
{"property": "segregation of a dopant, solute or vacancy to a planar fault", "host": "SiC", "host_structure": "zinc-blende", "fault": "antiphase boundary on (1 1 0)", "guest": "Bi on a site of Si, at a charge of +1", "series": ["Guests on sites of Si at the antiphase boundary on (1 1 0) in zinc-blende SiC"], "definition": "A segregation energy is that of the cell with the guest at a site, less that with it at the reference, 8.5 Å from the fault's middle. A negative one means that the fault binds the guest. The two elements change places across the boundary, so that as built like atoms bond, as many of each. As the clean fault relaxed, its two sides moved 0.4 Å sideways from the ideal structure's. The cell has a uniform background of opposite charge, and no free carriers. The record is for this charge alone, which needn't be the stable one.", "method": "r²SCAN, with plane waves and PAW, in a fixed periodic cell of 352 sites, in which the faults lie 17 Å apart and the guest 10.7 Å from its images. The learned potential PET-MAD, which knows no charge, relaxed 23 starts, with the guest or its neighbours pushed off each site. r²SCAN relaxed every atom, from each ideal site, shaken and without symmetry. The plane waves faded out smoothly about a cutoff of 390 eV, with Gaussian smearing of 0.01 eV, and energies are taken to zero width. The k-mesh was 2×2×1, shifted off Γ. The DFT code's search for lower electronic states ran on each final structure, and included magnetic ones. HSE06 and PBEsol repeated the main sites as single points on r²SCAN's structures, at 390 and 390 eV. The structures were scaled by 1.000 for PBEsol, which brings the pure host to that functional's own volume. There is no spin–orbit coupling, and no vibration or temperature. Neighbours are listed out to 2.30 Å, or to 1.22 times the nearest one's distance if that is more.", "known_errors": "No segregation energy has been checked against a measurement. Wider or longer cells moved ten guests' energies by 0.003 eV (3%) on average, and at most by 0.019. A search with about three times the starts, and harder shakes, changed one of 32 cases drawn at random by over 0.01 eV: an interstitial H, by 0.08. None of those guests had a lone pair.", "doubts": ["Some of these results are doubtful; see the notes after them."], "segregation_energy_on_the_site_nearest_the_fault's_middle_eV": {"r2SCAN": -0.754, "HSE06": -0.749, "PBEsol": -0.758}, "agreement": "The methods agree on the sign. They span 0.009, or 1% of their mean size.", "sites": [{"height_ang": -0.87, "segregation_energy_eV": {"r2SCAN": -0.754, "HSE06": -0.749, "PBEsol": -0.758}, "r2SCAN": {"without_the_guest": {"neighbours_ang": "1 C at 1.869, 2 C at 1.894, 1 Si at 2.290"}, "neighbours_ang": "1 C at 2.132, 2 C at 2.163, 1 Si at 2.465", "move_off_the_site_ang": 0.09, "gap_on_a_mesh_that_misses_the_band_edges_eV": 0.98}}, {"height_ang": -2.32, "segregation_energy_eV": {"r2SCAN": -0.4, "HSE06": -0.363, "PBEsol": -0.381}, "r2SCAN": {"without_the_guest": {"neighbours_ang": "2 C at 1.884, 1 C at 1.900, 1 C at 1.925"}, "neighbours_ang": "2 C at 2.154, 1 C at 2.161, 1 C at 2.221", "move_off_the_site_ang": 0.06, "gap_on_a_mesh_that_misses_the_band_edges_eV": 0.9}}, {"height_ang": -3.91, "segregation_energy_eV": {"r2SCAN": 0.176}, "r2SCAN": {"without_the_guest": {"neighbours_ang": "1 C at 1.866, 1 C at 1.881, 2 C at 1.886"}, "neighbours_ang": "4 C at 2.137", "move_off_the_site_ang": 0.01, "gap_on_a_mesh_that_misses_the_band_edges_eV": 1.02}}, {"height_ang": -5.43, "segregation_energy_eV": {"r2SCAN": -0.055}, "r2SCAN": {"without_the_guest": {"neighbours_ang": "2 C at 1.886, 1 C at 1.891, 1 C at 1.899"}, "neighbours_ang": "2 C at 2.139, 1 C at 2.147, 1 C at 2.153", "move_off_the_site_ang": 0.01, "gap_on_a_mesh_that_misses_the_band_edges_eV": 1.04}}, {"height_ang": -6.98, "segregation_energy_eV": {"r2SCAN": 0.093}, "r2SCAN": {"without_the_guest": {"neighbours_ang": "2 C at 1.882, 2 C at 1.887"}, "neighbours_ang": "4 C at 2.138", "move_off_the_site_ang": 0.0, "gap_on_a_mesh_that_misses_the_band_edges_eV": 1.06}}, {"height_ang": 8.52, "role": "the reference", "stands_at_eV": 0.0, "r2SCAN": {"without_the_guest": {"neighbours_ang": "4 C at 1.888"}, "neighbours_ang": "2 C at 2.139, 2 C at 2.144", "move_off_the_site_ang": 0.0, "gap_on_a_mesh_that_misses_the_band_edges_eV": 1.12}}], "clean_fault_r2SCAN": {"energy_mJ_per_m2": 2265, "expansion_along_the_normal_ang": 0.091, "volume_for_each_site_ang3": 10.39}, "perfect_crystal_r2SCAN": {"space_group": "F-43m (216)", "unstrained_cell_to_which_the_indices_refer": {"a_ang": 4.356, "b_ang": 4.356, "c_ang": 4.356, "alpha": 90.0, "beta": 90.0, "gamma": 90.0}, "bulk_modulus_at_fixed_shape_and_sites_GPa": 227, "unstrained_gap_eV": 1.72}, "structures_r2SCAN": {"about": "The atoms are those nearest the guest, in Å from it, with z along the fault's normal.", "cell_ang": [[6.161, -8.713, 0.0], [6.161, 8.713, 0.0], [0.0, 0.0, 34.066]], "at_a_height_of_-0.87_ang": ["Bi 0.000 0.000 0.000", "C 0.000 -1.161 -1.788", "C -1.717 1.312 0.095", "C 1.717 1.312 0.095", "Si 0.000 -1.574 1.897", "C -1.561 1.896 1.588", "C 1.562 1.896 1.588", "Si -1.570 -2.143 -1.563", "Si 1.570 -2.143 -1.563", "Si 3.139 0.081 -0.056", "Si -3.140 0.081 -0.055", "Si 0.000 0.076 -3.168", "Si -1.566 2.310 -1.535", "Si 1.566 2.310 -1.535", "C 0.000 -0.327 3.250", "C -1.559 -2.532 1.576", "C 1.559 -2.532 1.576", "Si 0.000 2.979 1.705"], "at_the_reference": ["Bi 0.000 0.000 0.000", "C 1.742 -1.241 0.000", "C -1.742 -1.241 0.000", "C 0.000 1.227 -1.759", "C 0.000 1.226 1.759", "Si 3.151 -0.005 0.000", "Si -3.151 -0.005 0.000", "Si 1.577 2.225 -1.585", "Si 1.577 2.225 1.585", "Si -1.577 2.225 -1.585", "Si -1.577 2.225 1.585", "Si -1.576 -2.234 -1.582", "Si 1.576 -2.234 -1.582", "Si 1.576 -2.234 1.582", "Si -1.576 -2.234 1.582", "Si 0.000 -0.007 -3.180", "Si 0.000 -0.007 3.180"]}, "notes_on_the_results": {"doubts": ["The two farthest sites differ by 0.093 eV, or 12% of the largest energy near the fault, so the reference is that uncertain."]}, "run_times": ["r²SCAN relaxation of the perfect crystal, in the DFT code (2 atoms): 8 s on 8 vCPUs (AMD EPYC).", "a search of a boundary's structures on the learned potential PET-MAD (44 atoms): 53 s on 16 vCPUs (Intel Xeon).", "r²SCAN relaxation of a fault, with single points of it and of the perfect crystal, in the DFT code (44 atoms): 201 s on 16 vCPUs (AMD EPYC).", "a search of a guest's sites and forms on the learned potential PET-MAD (352 atoms): 267 s on 16 vCPUs (AMD EPYC).", "r²SCAN runs of the wide cell without a guest, in the DFT code, 2 runs (352 atoms): 18 to 88 s each on 16 vCPUs (AMD EPYC, Intel Xeon).", "r²SCAN relaxation and single point of a guest at one site, in the DFT code, 6 runs (352 atoms): 363 to 827 s each on 16 vCPUs (AMD EPYC, Intel Xeon).", "HSE06 single points on r²SCAN's structures, in the DFT code (352 atoms): 2,118 s on 32 vCPUs (AMD EPYC 9755).", "PBEsol search for the perfect crystal's volume, in the DFT code (2 atoms): 3 s on 8 vCPUs (AMD EPYC).", "PBEsol single points on r²SCAN's structures, in the DFT code, 3 runs (352 atoms): 201 to 312 s each on 16 vCPUs (AMD EPYC, Intel Xeon 6975P-C)."]}